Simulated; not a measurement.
{"material": "I4₁/amd Mo₂N(100) on R-3m B₆O(10-11)", "family": "metals on semiconductors and insulators", "design": {"substrate": "B6O", "film": "Mo2N", "fit": 1}, "method": "One abrupt interface between two stoichiometric slabs in vacuum, at 0 K, with the film strained to the substrate. Indices are on the axes of each space group's standard setting. Each crystal was relaxed beforehand in r²SCAN+rVV10 in VASP. The learned potential PET-MAD ranked its faces and endings, and with D3 chose the arrangement, and but for magnetic metals and some other magnets set the film's thinning and inner displacements and each slab's far face, which DFT holds as they are. r²SCAN+rVV10 in our DFT code (PAW, 480 eV, dipole correction) relaxed up to 6 Å on each side of the interface, and the same atoms of each slab alone, for up to three pairs of endings. The values are those of the pair with the highest work of separation less the cost of its two cuts, which is the potential's. Band edges are those of the unstrained bulk crystals in HSE06, plus any spin–orbit shift from r²SCAN in VASP, lined up by the atoms' potentials in each slab's middle, and followed to the interface along any field there.", "check_against_measurements": {"summary": "The barriers were compared with published measurements on 249 pairs, whatever face was measured and with a pair's two barriers related by its measured gap, and were 0.45 eV off for electrons and 0.53 for holes (root mean square), with the largest misses on wide gaps. Their differences between two substrates under one metal beat predicting none, though for electrons only narrowly without the gaps of over 5 eV, but those between two metals on one substrate didn't: they were 0.44 eV off against 0.38, though 70% of those measured at 0.2 eV or more had the right sign. The works were compared with those of 62 pairs, mostly from liquid drops on ceramics or glass and then raised by 28% (the median by which the solid metals' calculated surface energies exceed their liquids' measured surface tensions), and were 0.76 J/m² too high on average, most of all on nitrides, SiC and diamond, and their differences were worse than predicting none (1.04 against 0.54 J/m²). The dipole is unchecked. Where two metals' barriers were calculated to differ by 0.65 eV or more, the measured difference was typically a third of that, so a ranking of metals is the calculation's, and may not hold in real contacts. The 25 electron barriers that were calculated at 0.6 eV or less, with 1.5 eV or more for holes, were 0.5 eV too low on average. About a fifth of the library was added after this comparison: most of its magnets, ordered alloys and semimetals, every crystal of over 24 atoms, and those with Pr, Nd or a noble gas. Eleven electron barriers with those metals, seven of them Cr's, were then 0.77 eV off, or 0.43 without Cr on BN, which was 2.2 eV too low. Three more were stopped unfinished.", "properties": {"electron barrier": {"bar": "missed, with an error in a change of substrate of 0.63 eV, against a bar of 0.40 and 1.31 for predicting no change", "least_change_taken_as_resolved": "0.65 eV"}, "hole barrier": {"bar": "missed, with an error in a change of substrate of 0.80 eV, against a bar of 0.40 and 1.71 for predicting no change", "least_change_taken_as_resolved": "0.8 eV"}}, "failed": {"a barrier's change between two metals on one substrate": "an error of 0.44 eV, against a bar of 0.40 and 0.38 for predicting no change", "work of separation": "an error in a change of 1.04 J/m², against a bar of 0.45 and 0.54 for predicting no change"}}, "known_limit": "Against measurements of liquid metals on crystals with a gap, this method's works of separation did worse than predicting no change. They are those of ideal, clean faces, and can be many times the measured ones, above all on diamond, SiC and nitrides.", "warnings": ["Nothing tests whether the two crystals would react, or whether this interface could be grown. Other faces, endings or oxygen contents can give very different values."], "caution": "Some of these results are doubtful; see the notes after them.", "substrate": {"formula": "B6O", "space_group": "R-3m", "lattice_lengths_A": [5.373, 5.373, 12.259], "face": "(10-11)", "cells_in_the_ending": 1, "outer_planes_before_relaxing": "B₂O, B₂ at 0.8 Å, B₄ at 1.6 Å, B₂ at 2.5 Å", "hse06_gap_eV": 2.8, "r2scan_rvv10_gap_without_spin_orbit_coupling_eV": 2.11, "spin_orbit_coupling_included": false, "bare_ionisation_energy_eV": 6.79, "bare_electron_affinity_eV": 3.99}, "film": {"formula": "Mo2N", "space_group": "I4_1/amd", "lattice_lengths_A": [4.255, 4.255, 7.913], "face": "(100)", "cells_in_the_ending": 1, "outer_planes_before_relaxing": "Mo₄N₂, Mo₄N₂ at 2.1 Å", "note": "The lattice lengths are the unstrained crystal's, and the bare levels the strained film's.", "bare_work_function_eV": 3.99}, "fit": "2 cells of Mo₂N(100) on 3 of B₆O(10-11), with [010] along [10-1-2], in 70.5 Å² and 240 atoms; the film is strained by +2.7% and +1.8% in the plane and −1.1% along its normal", "values": {"electron_barrier_eV": 1.56, "hole_barrier_eV": 1.25, "work_of_separation_J_per_m2": 3.39, "shortest_distance_across_A": 1.52, "interface_dipole_eV": -1.56}, "standard_errors": {}, "definitions": {"electron_barrier_eV": "The substrate's conduction edge less the Fermi level.", "hole_barrier_eV": "The Fermi level less the substrate's valence edge.", "work_of_separation_J_per_m2": "The energy to part the interface into two relaxed slabs, with the film still strained.", "shortest_distance_across_A": "The shortest distance between an atom of the substrate and one of the film.", "interface_dipole_eV": "How far joining raises the film's levels against the substrate's, from where a common vacuum level puts them."}, "search": ["the learned potential PET-MAD, with D3's dispersion, relaxed 32 placings, and has a work of separation of 3.28 J/m² for this one", "B₆O ends, before relaxing and in one cell of its face, in B₂O, B₂ at 0.8 Å, B₄ at 1.6 Å, B₂ at 2.5 Å", "Mo₂N ends, before relaxing and in one cell of its face, in Mo₄N₂, Mo₄N₂ at 2.1 Å"], "other_endings": [], "bonding": "shortest distance across 1.52 Å (N–B, the film's atom first); contacts within 1.17 times their covalent radii and 0.7 Å of both atoms' shortest: N–B 2.8 per nm² at 1.52–1.56 Å, Mo–O 5.7 per nm² at 2.14–2.30 Å, Mo–B 8.5 per nm² at 2.24–2.78 Å", "structure": {"cell_A": [[7.448, 4.577, 0.0], [-7.944, 4.577, 0.0], [0.0, 0.0, 43.2]], "symbols": "O B B B B B B B B B B B B O O B B B B B B B B B B B B O O B B B B B B B B B B B B O O B B B B B B B B B B B B O O B B B B B B B B B B B B O O B B B B B B B B B B B B O O B B B B B B B B B B B B O O B B B B B B B B B B B B O O B B B B B B B B B B B B O O B B B B B B B B B B B B O O B B B B B B B B B B B B O O B B B B B B B B B B B B O Mo Mo Mo Mo N N Mo Mo Mo Mo N N Mo Mo Mo Mo N N Mo Mo Mo Mo N N Mo Mo Mo Mo N N Mo Mo Mo Mo N N Mo Mo Mo Mo N N Mo Mo Mo Mo N N Mo Mo Mo Mo N N Mo Mo Mo Mo N N Mo Mo Mo Mo N N Mo Mo Mo Mo N N", "substrate_atoms": 168, "positions_from_the_learned_potential_A": [[-2.16, 4.98, 7.26], [-5.2, 3.11, 7.57], [0.88, 6.84, 7.56], [-6.66, 3.96, 7.97], [2.34, 6.0, 7.97], [-4.14, 2.71, 8.86], [-5.08, 4.23, 8.86], [-0.17, 7.26, 8.87], [0.77, 5.73, 8.87], [2.29, 6.05, 9.74], [-6.64, 3.89, 9.74], [-5.14, 3.15, 10.26], [0.79, 6.79, 10.3], [-2.13, 4.99, 10.51], [-4.5, 3.54, 11.55], [0.05, 6.33, 11.75], [-1.49, 5.39, 11.79], [-1.47, 7.06, 12.32], [0.01, 4.65, 12.32], [0.98, 5.86, 13.19], [0.05, 7.38, 13.19], [2.67, 5.84, 13.21], [-6.66, 4.32, 13.21], [-0.02, 4.64, 14.07], [-1.49, 7.05, 14.07], [0.01, 6.31, 14.61], [-1.53, 5.36, 14.65], [-4.44, 3.58, 14.84], [0.63, 6.69, 15.9], [-2.27, 4.91, 16.1], [-3.81, 3.96, 16.14], [1.34, 5.63, 16.67], [0.01, 7.81, 16.67], [-6.47, 4.44, 17.54], [2.86, 5.95, 17.54], [-4.78, 4.41, 17.56], [-3.85, 2.9, 17.56], [-0.02, 7.79, 18.42], [1.32, 5.62, 18.42], [-2.31, 4.89, 18.96], [-3.85, 3.94, 19.0], [0.69, 6.73, 19.19], [-1.65, 5.29, 20.23], [-4.58, 3.48, 20.44], [1.33, 7.11, 20.48], [-6.11, 4.19, 21.0], [2.83, 6.38, 21.01], [-3.65, 3.03, 21.91], [-4.6, 4.53, 21.89], [0.34, 7.53, 21.88], [1.29, 6.03, 21.88], [2.82, 6.36, 22.76], [-6.15, 4.19, 22.72], [-4.61, 3.45, 23.31], [1.28, 7.1, 23.36], [-1.47, 5.46, 23.4], [-7.29, 4.98, 7.26], [-2.88, 7.69, 7.57], [-4.25, 6.84, 7.56], [3.6, 3.96, 7.97], [-2.79, 6.0, 7.97], [-1.83, 7.28, 8.86], [5.18, 4.23, 8.86], [2.65, 2.68, 8.87], [-4.36, 5.73, 8.87], [-2.84, 6.05, 9.74], [3.62, 3.89, 9.74], [-2.82, 7.72, 10.26], [3.6, 2.21, 10.3], [-7.26, 4.99, 10.51], [-2.18, 8.12, 11.55], [-5.09, 6.33, 11.75], [-6.62, 5.39, 11.79], [1.34, 2.48, 12.32], [-5.12, 4.65, 12.32], [-4.15, 5.86, 13.19], [2.86, 2.8, 13.19], [-2.47, 5.84, 13.21], [3.6, 4.32, 13.21], [-5.15, 4.64, 14.07], [1.32, 2.47, 14.07], [-5.12, 6.31, 14.61], [-6.66, 5.36, 14.65], [-2.12, 8.16, 14.84], [-4.5, 6.69, 15.9], [-7.4, 4.91, 16.1], [-1.49, 8.54, 16.14], [-3.79, 5.63, 16.67], [2.82, 3.23, 16.67], [3.79, 4.44, 17.54], [-2.27, 5.95, 17.54], [5.48, 4.41, 17.56], [-1.53, 7.47, 17.56], [2.8, 3.22, 18.42], [-3.81, 5.62, 18.42], [-7.44, 4.89, 18.96], [-1.53, 8.52, 19.0], [-4.44, 6.73, 19.19], [1.1, 0.68, 20.27], [5.68, 3.52, 20.44], [-3.8, 7.12, 20.46], [4.16, 4.22, 21.0], [-2.3, 6.4, 20.97], [-1.34, 7.63, 21.86], [5.66, 4.57, 21.9], [3.16, 2.95, 21.85], [-3.84, 6.02, 21.85], [-2.31, 6.38, 22.68], [4.09, 4.17, 22.72], [-2.34, 8.01, 23.28], [-3.84, 7.07, 23.24], [-7.03, 5.1, 23.39], [2.97, 4.98, 7.26], [-0.07, 3.11, 7.57], [-1.44, 2.27, 7.56], [-1.53, 3.96, 7.97], [0.03, 1.42, 7.97], [0.99, 2.71, 8.86], [0.05, 4.23, 8.86], [-2.48, 2.68, 8.87], [-1.55, 1.15, 8.87], [-0.02, 1.48, 9.74], [-1.51, 3.89, 9.74], [-0.01, 3.15, 10.26], [-1.53, 2.21, 10.3], [3.0, 4.99, 10.51], [0.63, 3.54, 11.55], [-2.27, 1.76, 11.75], [3.64, 5.39, 11.79], [-3.79, 2.48, 12.32], [5.14, 4.65, 12.32], [-1.34, 1.28, 13.19], [-2.27, 2.8, 13.19], [0.35, 1.26, 13.21], [-1.53, 4.32, 13.21], [5.11, 4.64, 14.07], [-3.81, 2.47, 14.07], [-2.31, 1.73, 14.61], [3.6, 5.36, 14.65], [0.69, 3.58, 14.84], [-1.69, 2.12, 15.9], [2.86, 4.91, 16.1], [1.32, 3.96, 16.14], [-0.98, 1.06, 16.67], [-2.31, 3.23, 16.67], [-1.34, 4.44, 17.54], [0.54, 1.38, 17.54], [0.35, 4.41, 17.56], [1.28, 2.9, 17.56], [-2.33, 3.22, 18.42], [-1.0, 1.04, 18.42], [2.82, 4.89, 18.96], [1.28, 3.94, 19.0], [-1.62, 2.16, 19.19], [3.45, 5.28, 20.24], [0.55, 3.47, 20.44], [-1.0, 2.56, 20.5], [-0.96, 4.22, 21.01], [0.48, 1.81, 21.02], [1.5, 2.98, 21.86], [0.6, 4.52, 21.86], [-1.96, 3.04, 21.96], [-1.08, 1.53, 21.95], [0.48, 1.77, 22.8], [-0.93, 4.28, 22.75], [0.63, 3.56, 23.32], [-0.94, 2.64, 23.45], [3.39, 5.22, 23.52], [-0.14, 4.33, 35.68], [-1.04, 1.61, 35.68], [-3.18, 5.11, 35.6], [-2.21, 7.7, 35.6], [1.58, 5.69, 35.94], [4.69, 4.83, 35.94], [3.67, 2.32, 33.61], [-1.12, 5.92, 33.61], [0.85, 2.75, 33.74], [1.7, 5.48, 33.74], [-2.25, 7.79, 33.65], [0.58, 7.32, 33.64], [-0.25, 4.51, 31.56], [-0.92, 1.45, 31.57], [-3.11, 5.1, 31.56], [-2.28, 7.73, 31.56], [1.66, 5.53, 31.61], [4.59, 4.99, 31.61], [-4.22, 6.85, 29.54], [-1.15, 5.99, 29.53], [0.95, 2.65, 29.5], [1.71, 5.48, 29.51], [-2.28, 7.81, 29.37], [0.62, 7.28, 29.38], [-0.28, 4.59, 27.35], [-0.86, 1.34, 27.38], [-3.0, 4.98, 27.44], [-2.23, 7.78, 27.3], [1.64, 5.53, 27.24], [4.6, 5.03, 27.44], [-4.15, 6.78, 25.45], [-1.21, 6.05, 25.44], [0.73, 2.66, 25.38], [1.9, 5.0, 25.21], [-1.97, 8.14, 24.76], [0.8, 6.9, 24.82], [3.58, 6.62, 35.68], [2.69, 3.9, 35.68], [0.55, 7.4, 35.6], [-5.93, 5.41, 35.6], [-2.14, 3.4, 35.94], [0.96, 2.54, 35.94], [7.4, 4.6, 33.61], [-4.84, 3.64, 33.61], [4.57, 5.04, 33.74], [-2.02, 3.19, 33.74], [-5.98, 5.5, 33.65], [-3.14, 5.03, 33.64], [3.48, 6.8, 31.56], [2.8, 3.74, 31.57], [0.62, 7.39, 31.56], [-6.0, 5.44, 31.56], [-2.06, 3.24, 31.61], [0.86, 2.7, 31.61], [-0.5, 9.07, 29.52], [-4.86, 3.65, 29.52], [4.54, 5.03, 29.52], [-2.12, 3.25, 29.49], [-5.93, 5.44, 29.53], [-3.16, 5.06, 29.5], [3.43, 6.82, 27.41], [2.8, 3.78, 27.42], [0.62, 7.34, 27.31], [-6.05, 5.64, 27.49], [-2.01, 3.12, 27.41], [0.78, 2.79, 27.43], [-7.67, 4.44, 25.44], [-4.95, 3.77, 25.46], [4.6, 4.94, 25.48], [-2.13, 3.23, 25.41], [-5.85, 5.65, 25.45], [-3.1, 5.0, 25.37]], "relaxed_positions_A": [[-2.16, 4.98, 7.26], [-5.2, 3.11, 7.57], [0.88, 6.84, 7.56], [-6.66, 3.96, 7.97], [2.34, 6.0, 7.97], [-4.14, 2.71, 8.86], [-5.08, 4.23, 8.86], [-0.17, 7.26, 8.87], [0.77, 5.73, 8.87], [2.29, 6.05, 9.74], [-6.64, 3.89, 9.74], [-5.14, 3.15, 10.26], [0.79, 6.79, 10.3], [-2.13, 4.99, 10.51], [-4.5, 3.54, 11.55], [0.05, 6.33, 11.75], [-1.49, 5.39, 11.79], [-1.47, 7.06, 12.32], [0.01, 4.65, 12.32], [0.98, 5.86, 13.19], [0.05, 7.38, 13.19], [2.67, 5.84, 13.21], [-6.66, 4.32, 13.21], [-0.02, 4.64, 14.07], [-1.49, 7.05, 14.07], [0.01, 6.31, 14.61], [-1.53, 5.36, 14.65], [-4.44, 3.58, 14.84], [0.63, 6.69, 15.9], [-2.27, 4.91, 16.1], [-3.81, 3.96, 16.14], [1.34, 5.63, 16.67], [0.01, 7.81, 16.67], [-6.47, 4.44, 17.54], [2.86, 5.95, 17.54], [-4.78, 4.41, 17.56], [-3.85, 2.9, 17.56], [-0.02, 7.79, 18.42], [1.32, 5.62, 18.42], [-2.31, 4.89, 18.96], [-3.85, 3.94, 19.0], [0.69, 6.73, 19.19], [-1.66, 5.28, 20.24], [-4.58, 3.48, 20.45], [1.32, 7.1, 20.48], [-6.11, 4.19, 21.01], [2.83, 6.38, 21.02], [-3.65, 3.02, 21.92], [-4.6, 4.53, 21.9], [0.34, 7.53, 21.89], [1.29, 6.04, 21.9], [2.82, 6.36, 22.77], [-6.15, 4.19, 22.73], [-4.62, 3.45, 23.32], [1.3, 7.11, 23.35], [-1.46, 5.45, 23.44], [-7.29, 4.98, 7.26], [-2.88, 7.69, 7.57], [-4.25, 6.84, 7.56], [3.6, 3.96, 7.97], [-2.79, 6.0, 7.97], [-1.83, 7.28, 8.86], [5.18, 4.23, 8.86], [2.65, 2.68, 8.87], [-4.36, 5.73, 8.87], [-2.84, 6.05, 9.74], [3.62, 3.89, 9.74], [-2.82, 7.72, 10.26], [3.6, 2.21, 10.3], [-7.26, 4.99, 10.51], [-2.18, 8.12, 11.55], [-5.09, 6.33, 11.75], [-6.62, 5.39, 11.79], [1.34, 2.48, 12.32], [-5.12, 4.65, 12.32], [-4.15, 5.86, 13.19], [2.86, 2.8, 13.19], [-2.47, 5.84, 13.21], [3.6, 4.32, 13.21], [-5.15, 4.64, 14.07], [1.32, 2.47, 14.07], [-5.12, 6.31, 14.61], [-6.66, 5.36, 14.65], [-2.12, 8.16, 14.84], [-4.5, 6.69, 15.9], [-7.4, 4.91, 16.1], [-1.49, 8.54, 16.14], [-3.79, 5.63, 16.67], [2.82, 3.23, 16.67], [3.79, 4.44, 17.54], [-2.27, 5.95, 17.54], [5.48, 4.41, 17.56], [-1.53, 7.47, 17.56], [2.8, 3.22, 18.42], [-3.81, 5.62, 18.42], [-7.44, 4.89, 18.96], [-1.53, 8.52, 19.0], [-4.44, 6.73, 19.19], [1.11, 0.68, 20.26], [5.67, 3.51, 20.44], [-3.81, 7.11, 20.47], [4.14, 4.21, 21.01], [-2.3, 6.4, 20.99], [-1.34, 7.62, 21.87], [5.65, 4.56, 21.9], [3.16, 2.95, 21.88], [-3.84, 6.03, 21.88], [-2.3, 6.37, 22.71], [4.09, 4.17, 22.75], [-2.33, 8.03, 23.29], [-3.83, 7.07, 23.29], [-6.99, 5.12, 23.42], [2.97, 4.98, 7.26], [-0.07, 3.11, 7.57], [-1.44, 2.27, 7.56], [-1.53, 3.96, 7.97], [0.03, 1.42, 7.97], [0.99, 2.71, 8.86], [0.05, 4.23, 8.86], [-2.48, 2.68, 8.87], [-1.55, 1.15, 8.87], [-0.02, 1.48, 9.74], [-1.51, 3.89, 9.74], [-0.01, 3.15, 10.26], [-1.53, 2.21, 10.3], [3.0, 4.99, 10.51], [0.63, 3.54, 11.55], [-2.27, 1.76, 11.75], [3.64, 5.39, 11.79], [-3.79, 2.48, 12.32], [5.14, 4.65, 12.32], [-1.34, 1.28, 13.19], [-2.27, 2.8, 13.19], [0.35, 1.26, 13.21], [-1.53, 4.32, 13.21], [5.11, 4.64, 14.07], [-3.81, 2.47, 14.07], [-2.31, 1.73, 14.61], [3.6, 5.36, 14.65], [0.69, 3.58, 14.84], [-1.69, 2.12, 15.9], [2.86, 4.91, 16.1], [1.32, 3.96, 16.14], [-0.98, 1.06, 16.67], [-2.31, 3.23, 16.67], [-1.34, 4.44, 17.54], [0.54, 1.38, 17.54], [0.35, 4.41, 17.56], [1.28, 2.9, 17.56], [-2.33, 3.22, 18.42], [-1.0, 1.04, 18.42], [2.82, 4.89, 18.96], [1.28, 3.94, 19.0], [-1.62, 2.16, 19.19], [3.44, 5.27, 20.25], [0.55, 3.47, 20.45], [-1.01, 2.55, 20.51], [-0.97, 4.22, 21.03], [0.48, 1.8, 21.04], [1.49, 2.98, 21.89], [0.59, 4.51, 21.88], [-1.97, 3.03, 21.96], [-1.07, 1.51, 21.96], [0.48, 1.75, 22.8], [-0.93, 4.28, 22.78], [0.6, 3.53, 23.34], [-0.96, 2.61, 23.45], [3.41, 5.24, 23.55], [-0.14, 4.4, 35.75], [-1.03, 1.68, 35.75], [-3.18, 5.18, 35.67], [-2.21, 7.77, 35.67], [1.59, 5.76, 36.02], [4.69, 4.89, 36.02], [3.68, 2.38, 33.68], [-1.12, 5.99, 33.68], [0.85, 2.82, 33.81], [1.7, 5.55, 33.82], [-2.25, 7.86, 33.72], [0.59, 7.39, 33.72], [-0.24, 4.58, 31.64], [-0.92, 1.52, 31.64], [-3.11, 5.17, 31.63], [-2.27, 7.79, 31.63], [1.66, 5.6, 31.69], [4.59, 5.06, 31.68], [-4.21, 6.89, 29.6], [-1.18, 6.12, 29.56], [0.87, 2.8, 29.56], [1.7, 5.54, 29.56], [-2.33, 7.93, 29.48], [0.65, 7.35, 29.5], [-0.23, 4.71, 27.4], [-0.88, 1.41, 27.45], [-3.04, 5.08, 27.5], [-2.25, 7.83, 27.39], [1.66, 5.63, 27.25], [4.56, 5.06, 27.46], [-4.19, 6.79, 25.53], [-1.22, 6.12, 25.46], [0.77, 2.68, 25.46], [1.92, 5.05, 25.26], [-1.9, 8.3, 24.72], [0.83, 6.92, 24.82], [3.59, 6.69, 35.75], [2.69, 3.97, 35.75], [0.55, 7.47, 35.67], [-5.93, 5.48, 35.67], [-2.14, 3.47, 36.02], [0.97, 2.6, 36.02], [7.4, 4.67, 33.68], [-4.84, 3.7, 33.68], [4.57, 5.11, 33.81], [-2.02, 3.26, 33.82], [-5.97, 5.57, 33.72], [-3.14, 5.1, 33.72], [3.48, 6.87, 31.64], [2.81, 3.8, 31.64], [0.62, 7.46, 31.63], [-6.0, 5.51, 31.63], [-2.06, 3.31, 31.69], [0.87, 2.77, 31.68], [-0.51, 9.13, 29.6], [-4.88, 3.75, 29.57], [4.53, 5.14, 29.57], [-2.05, 3.29, 29.54], [-5.99, 5.56, 29.61], [-3.11, 5.09, 29.58], [3.43, 6.88, 27.47], [2.78, 3.85, 27.49], [0.61, 7.41, 27.44], [-6.02, 5.72, 27.57], [-2.0, 3.23, 27.42], [0.71, 2.83, 27.45], [-7.61, 4.41, 25.47], [-4.86, 3.84, 25.52], [4.66, 5.04, 25.48], [-2.16, 3.23, 25.44], [-5.86, 5.66, 25.5], [-3.04, 5.05, 25.42]], "largest_force_eV_per_A": 0.062}, "notes_on_the_results": {"warnings": ["Alone, the slab of B₆O has states deep in its gap, as a face that isn't fully reconstructed does. Its bare levels, the dipole and the work may therefore be far from a real surface's."]}, "run_times": ["structure search with the learned potential PET-MAD and D3 (240 atoms): 788 s on 16 vCPUs (AMD EPYC).", "r²SCAN+rVV10 potentials and edges of a bulk crystal in our DFT code (14 atoms): 4 s on 16 vCPUs (AMD EPYC).", "HSE06 band edges of a bulk crystal in our DFT code (14 atoms): 8 s on 16 vCPUs (Intel Xeon).", "r²SCAN+rVV10 relaxation of a slab in our DFT code, 3 runs (72 to 240 atoms): 72 to 886 s each on 16 vCPUs (AMD EPYC, Intel Xeon).", "r²SCAN+rVV10 single point of a slab in our DFT code, 3 runs (72 to 240 atoms): 60 to 973 s each on 16 vCPUs (AMD EPYC, Intel Xeon)."]}